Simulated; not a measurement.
{"formula": "La2Zn3Si6", "space_group": "Cmcm", "property": "plasma frequency and Fermi velocity", "method": {"name": "r²SCAN", "program": "The DFT code and BoltzTraP2 26.3.1", "known_error": "In our tests on 28 metals, its plasma frequencies missed the measured ones by 13% in the median and were mostly too high, most of all in the magnets Fe and FeSn, at 1.7 and 2.6 times the measured."}, "notes": ["BoltzTraP2 interpolated the bands from 1573 irreducible k-points. The sums over the Fermi surface are at 300 K, without spin–orbit coupling. The plasma frequency is Drude's, unscreened. All electrons are taken to have one mean free path λ, which isn't calculated. Correlations that make electrons heavier are left out."], "values": {"plasma_frequency_eV": 2.35, "rms_fermi_velocity_1e5_m_per_s": 4.01, "resistivity_times_mean_free_path_1e-16_ohm_m2": 39.9, "lowest_plasma_frequency_eV": 1.61, "highest_plasma_frequency_eV": 2.67, "resistivity_times_mean_free_path_along_best_axis_1e-16_ohm_m2": 32.2, "resistivity_times_mean_free_path_along_worst_axis_1e-16_ohm_m2": 70.9}, "structure": {"cell": {"a": 5.87, "b": 24.631, "c": 5.863}, "sites": [["La", "4c", 0, 0.1071, 0.25], ["La", "4c", 0, 0.3926, 0.25], ["Zn", "4c", 0, 0.6636, 0.25], ["Zn", "8e", 0.2452, 0, 0], ["Si", "4c", 0, 0.5589, 0.25], ["Si", "4c", 0, 0.9381, 0.25], ["Si", "16h", 0.2066, 0.2043, 0.5434]], "relaxed_in": "r²SCAN", "starting_structure": "a guess, made by putting other elements into another crystal's structure, and relaxing or resizing it with learned potentials"}, "ground_state": {"method": "r²SCAN", "program": "dft", "energy_above_hull_meV_per_atom": 46, "magnetic_order": "none"}, "notes_on_the_results": {"notes": ["The plasma frequency is 2.67 eV along a, 2.61 along c and 1.61 along b, with a root mean square of 2.35. On their own k-mesh, these sums have 0.25 states per eV and atom at the Fermi level.", "The resistivity times λ is 32.2 × 10⁻¹⁶ Ω m² along a, 33.3 along c and 70.9 along b, with a harmonic mean of 39.9."]}, "run_times": {"this_property": ["r²SCAN single point with band energies, 10 runs (22 atoms, 100 k-points): from 15 s (bands at 48 k-points) to 65 s (bands at 786 k-points) on 16 vCPUs (AMD EPYC), summing to 7.1 min.", "BoltzTraP2, band interpolation and Boltzmann transport, 5 runs (22 atoms, 6 bands): from 3 s (238 irreducible k-points) to 13 s (1,573 irreducible k-points) on 4 vCPUs (Intel Xeon), summing to 29 s.", "Together these used 1.9 vCPU-hours."]}}